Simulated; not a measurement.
{"series": "Wet etching by HF with H₃PO₄, with 3 further water molecules: Si–N(SiH₃)₂, with NH₂ or F on the centre", "what_changes": "the number of F groups on the centre", "about": "These values are gathered from the members' own records, and the series may have further members that aren't given here. A pair of members is compared in the methods that have both. The methods disagree on it if two put it in opposite orders, each by more than any stated margin, and it's otherwise too close to tell if one is within that margin. Signs are counted likewise. A percentage is null where the mean size is within the margin. Agreement between methods doesn't show that they're right.", "quantities": [{"quantity": "the free-energy barrier at 25 °C, in kJ/mol, as the largest rise from the separate reactants, their complex or an intermediate", "methods_and_checks": ["Each cluster is a free molecule, whose name gives the bond that breaks after a dash, or as atoms 1 and 2 of its SMILES, and one step's rate isn't a film's etch rate. The functionals' values are def2-TZVPD single points by PySCF 2.15.1, in SMD water unless another continuum is named, on B3LYP-D4's structures, which a learned potential proposed, and with B3LYP-D4's vibrations. Any CCSD(T) is Psi4 1.11's DLPNO, with MP2's correction to the basis limit and ωB97M-V's solvation. The separate reactants are the cluster alone, and the etchant with its waters, each at 1 mol/L but for water, which is pure. Every method's barrier is along the path whose top is the lowest found by ωB97M-V, though it may start from a minimum beside that path, and every method's highest free energy is on that same path, which needn't be the lowest by the other methods. These calculations missed their check against measurements. ωB97M-V's barriers are 13 kJ/mol (17%) off on average for molecules in water, and order 49 of 53 clearly different pairs rightly, but its differences are about as far off as the measured ones are large. Against films' etch rates it's 27 kJ/mol (30%) off for Si, Ge and their compounds, and 44 (54%) too low for metals' oxides. It orders only 24 of 35 clear pairs of films rightly, and wrongly makes nitride faster than silica in dilute HF, and Ge slower than Si in H₂O₂.", "The etchant's parts start together, and the cost of bringing them together from a dilute bath is left out."]}, {"quantity": "the path's highest free energy above the separate reactants at 25 °C, in kJ/mol", "methods_and_checks": ["Each cluster is a free molecule, whose name gives the bond that breaks after a dash, or as atoms 1 and 2 of its SMILES, and one step's rate isn't a film's etch rate. The functionals' values are def2-TZVPD single points by PySCF 2.15.1, in SMD water unless another continuum is named, on B3LYP-D4's structures, which a learned potential proposed, and with B3LYP-D4's vibrations. Any CCSD(T) is Psi4 1.11's DLPNO, with MP2's correction to the basis limit and ωB97M-V's solvation. The separate reactants are the cluster alone, and the etchant with its waters, each at 1 mol/L but for water, which is pure. Every method's barrier is along the path whose top is the lowest found by ωB97M-V, though it may start from a minimum beside that path, and every method's highest free energy is on that same path, which needn't be the lowest by the other methods. These calculations missed their check against measurements. ωB97M-V's barriers are 13 kJ/mol (17%) off on average for molecules in water, and order 49 of 53 clearly different pairs rightly, but its differences are about as far off as the measured ones are large. Against films' etch rates it's 27 kJ/mol (30%) off for Si, Ge and their compounds, and 44 (54%) too low for metals' oxides. It orders only 24 of 35 clear pairs of films rightly, and wrongly makes nitride faster than silica in dilute HF, and Ge slower than Si in H₂O₂.", "The etchant's parts start together, and the cost of bringing them together from a dilute bath is left out."], "members": [{"member": "Si(NH₂)₃–N(SiH₃)₂", "ωB97M-V": 3.9, "PBE0-D3(BJ)": 3.3, "r²SCAN-D4": -1.9, "LC-ωPBE-D3(BJ)": 1.1, "ωB97M-V in C-PCM": 14.5}, {"member": "Si(NH₂)F₂–N(SiH₃)₂", "PBE0-D3(BJ)": 20.4, "r²SCAN-D4": 18.4, "LC-ωPBE-D3(BJ)": 21.9, "ωB97M-V in C-PCM": 34.6}, {"member": "SiF₃–N(SiH₃)₂", "PBE0-D3(BJ)": 36.3, "r²SCAN-D4": 30.4, "LC-ωPBE-D3(BJ)": 33.5, "ωB97M-V in C-PCM": 43.0}]}]}